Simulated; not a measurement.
{"formula": "Zr5S8", "space_group": "C2/m", "property": "plasma frequency and Fermi velocity", "method": {"name": "r²SCAN", "program": "The DFT code and BoltzTraP2 26.3.1", "known_error": "In our tests on 28 metals, its plasma frequencies missed the measured ones by 13% in the median and were mostly too high, most of all in the magnets Fe and FeSn, at 1.7 and 2.6 times the measured."}, "notes": ["BoltzTraP2 interpolated the bands from 205 irreducible k-points. The sums over the Fermi surface are at 300 K, without spin–orbit coupling. The plasma frequency is Drude's, unscreened. All electrons are taken to have one mean free path λ, which isn't calculated. Correlations that make electrons heavier are left out."], "structure": {"cell": {"a": 12.282, "b": 7.298, "c": 8.734, "beta": 133.92}, "sites": [["Zr", "2a", 0, 0, 0], ["Zr", "4h", 0, 0.2601, 0.5], ["Zr", "4i", 0.2583, 0, 0.007], ["S", "4i", 0.0353, 0, 0.3301], ["S", "4i", 0.4581, 0, 0.6645], ["S", "8j", 0.2086, 0.2469, 0.1703]], "relaxed_in": "r²SCAN", "starting_structure": "a guess, made by putting other elements into another crystal's structure, and relaxing or resizing it with learned potentials"}, "values": {"plasma_frequency_eV": 2.56, "rms_fermi_velocity_1e5_m_per_s": 3.98, "resistivity_times_mean_free_path_1e-16_ohm_m2": 30.9, "lowest_plasma_frequency_eV": 1.19, "highest_plasma_frequency_eV": 3.14, "resistivity_times_mean_free_path_along_best_axis_1e-16_ohm_m2": 20.8, "resistivity_times_mean_free_path_along_worst_axis_1e-16_ohm_m2": 121}, "ground_state": {"method": "r²SCAN", "program": "dft", "energy_above_hull_meV_per_atom": 35, "magnetic_order": "none"}, "notes_on_the_results": {"notes": ["The plasma frequency is 3.14 eV normal to the ab plane, 2.89 along b and 1.19 along a, with a root mean square of 2.56. On their own k-mesh, these sums have 0.34 states per eV and atom at the Fermi level.", "The resistivity times λ is 20.8 × 10⁻¹⁶ Ω m² normal to the ab plane, 24.7 along b and 121 along a, with a harmonic mean of 30.9.", "The remaining notes are on the crystal's structure and ground state.", "The crystal lies 35 meV per atom above another structure of this formula, one built by analogy with a form of ScZr₄S₈, in space group R-3m."]}, "run_times": {"this_property": ["r²SCAN single point with band energies, 3 runs (13 atoms, 180 k-points): from 13 s (bands at 78 k-points) to 28 s (bands at 320 k-points) on 16 vCPUs (AMD EPYC), summing to 56 s.", "BoltzTraP2, band interpolation and Boltzmann transport, 2 runs (13 atoms, 6 bands): 3 s (78 irreducible k-points) and 3 s (205 irreducible k-points) on 4 vCPUs (AMD EPYC).", "Together these used 15 vCPU-minutes."]}}